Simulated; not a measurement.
{"material": "Fd-3m LaPt₂(110) on Fm-3m CaF₂(110)", "family": "metals on semiconductors and insulators", "design": {"substrate": "CaF2", "film": "LaPt2", "fit": 1}, "method": "One abrupt interface between two stoichiometric slabs in vacuum, at 0 K, with the film strained to the substrate. Indices are on the axes of each space group's standard setting. Each crystal was relaxed beforehand in r²SCAN+rVV10 in VASP. The learned potential PET-MAD ranked its faces and endings, and with D3 chose the arrangement, and but for magnetic metals and some other magnets set the film's thinning and inner displacements and each slab's far face, which DFT holds as they are. r²SCAN+rVV10 in our DFT code (PAW, 480 eV, dipole correction) relaxed up to 6 Å on each side of the interface, and the same atoms of each slab alone, for up to three pairs of endings. The values are those of the pair with the highest work of separation less the cost of its two cuts, which is the potential's less what the bare slabs gain in DFT. Band edges are those of the unstrained bulk crystals in HSE06, plus any spin–orbit shift from r²SCAN in VASP, lined up by the atoms' potentials in each slab's middle, and followed to the interface along any field there.", "check_against_measurements": {"summary": "The barriers were compared with published measurements on 249 pairs, whatever face was measured and with a pair's two barriers related by its measured gap, and were 0.45 eV off for electrons and 0.53 for holes (root mean square), with the largest misses on wide gaps. Their differences between two substrates under one metal beat predicting none, though for electrons only narrowly without the gaps of over 5 eV, but those between two metals on one substrate didn't: they were 0.44 eV off against 0.38, though 70% of those measured at 0.2 eV or more had the right sign. The works were compared with those of 62 pairs, mostly from liquid drops on ceramics or glass and then raised by 28% (the median by which the solid metals' calculated surface energies exceed their liquids' measured surface tensions), and were 0.76 J/m² too high on average, most of all on nitrides, SiC and diamond, and their differences were worse than predicting none (1.04 against 0.54 J/m²). The dipole is unchecked. Where two metals' barriers were calculated to differ by 0.65 eV or more, the measured difference was typically a third of that, so a ranking of metals is the calculation's, and may not hold in real contacts. The 25 electron barriers that were calculated at 0.6 eV or less, with 1.5 eV or more for holes, were 0.5 eV too low on average. About a fifth of the library was added after this comparison: most of its magnets, ordered alloys and semimetals, every crystal of over 24 atoms, and those with Pr, Nd or a noble gas. Eleven electron barriers with those metals, seven of them Cr's, were then 0.77 eV off, or 0.43 without Cr on BN, which was 2.2 eV too low. Three more were stopped unfinished.", "properties": {"electron barrier": {"bar": "missed, with an error in a change of substrate of 0.63 eV, against a bar of 0.40 and 1.31 for predicting no change", "least_change_taken_as_resolved": "0.65 eV"}, "hole barrier": {"bar": "missed, with an error in a change of substrate of 0.80 eV, against a bar of 0.40 and 1.71 for predicting no change", "least_change_taken_as_resolved": "0.8 eV"}}, "failed": {"a barrier's change between two metals on one substrate": "an error of 0.44 eV, against a bar of 0.40 and 0.38 for predicting no change", "work of separation": "an error in a change of 1.04 J/m², against a bar of 0.45 and 0.54 for predicting no change"}}, "known_limit": "Against measurements of liquid metals on crystals with a gap, this method's works of separation did worse than predicting no change. They are those of ideal, clean faces, and can be many times the measured ones, above all on diamond, SiC and nitrides. Our DFT code often warns that a k-mesh, which is shifted off Γ, lacks the crystal's symmetry. For 107 bulk crystals with that warning, the HSE06 gaps were within 0.1 eV of VASP's. Its effect on the slabs is untested.", "warnings": ["Nothing tests how far the two crystals would react in time, or whether this interface could be grown. Other faces, endings or oxygen contents can give very different values."], "caution": "Some of these results are doubtful; see the notes after them.", "substrate": {"formula": "CaF2", "space_group": "Fm-3m", "lattice_lengths_A": [5.427, 5.427, 5.427], "face": "(110)", "cells_in_the_ending": 1, "outer_planes_before_relaxing": "CaF₂, CaF₂ at 1.9 Å", "on_the_relaxed_bare_face": "each element's outermost atom lies at a depth of 0.0 Å for F and 0.2 Å for Ca", "hse06_gap_eV": 9.49, "r2scan_rvv10_gap_without_spin_orbit_coupling_eV": 7.94, "spin_orbit_coupling_included": false, "bare_ionisation_energy_eV": 8.78, "bare_electron_affinity_eV": -0.71}, "film": {"formula": "LaPt2", "space_group": "Fd-3m", "lattice_lengths_A": [7.801, 7.801, 7.801], "face": "(110)", "cells_in_the_ending": 1, "outer_planes_before_relaxing": "Pt, La₂Pt₂ at 1.4 Å, Pt₂ at 2.8 Å (the cut goes through a plane of Pt₂, and leaves it partly filled, with Pt)", "on_the_relaxed_bare_face": "each element's outermost atom lies at a depth of 0.0 Å for Pt and 0.7 Å for La", "note": "The lattice lengths are the unstrained crystal's, and the bare levels the strained film's.", "bare_work_function_eV": 3.68}, "fit": "1 cell of LaPt₂(110) on 2 of CaF₂(110), with [1-10] along [001], in 41.6 Å² and 90 atoms; the film is strained by −1.6% and −1.6% in the plane and +2.0% along its normal", "values": {"electron_barrier_eV": 2.82, "hole_barrier_eV": 6.67, "work_of_separation_J_per_m2": 0.94, "shortest_distance_across_A": 2.42, "interface_dipole_eV": 1.57}, "standard_errors": {}, "definitions": {"electron_barrier_eV": "The substrate's conduction edge less the Fermi level.", "hole_barrier_eV": "The Fermi level less the substrate's valence edge.", "work_of_separation_J_per_m2": "The energy to part the interface into two relaxed slabs, with the film still strained.", "shortest_distance_across_A": "The shortest distance between an atom of the substrate and one of the film.", "interface_dipole_eV": "How far joining raises the film's levels against the substrate's, from where a common vacuum level puts them."}, "search": ["the learned potential PET-MAD, with D3's dispersion, relaxed 30 placings of 3 pairs of endings, and has a work of separation of 1.28 J/m² for this one", "CaF₂ ends, before relaxing and in one cell of its face, in CaF₂, CaF₂ at 1.9 Å", "LaPt₂ ends, before relaxing and in one cell of its face, in Pt, La₂Pt₂ at 1.4 Å, Pt₂ at 2.8 Å (the cut goes through a plane of Pt₂, and leaves it partly filled, with Pt)"], "other_endings": ["in the same DFT with LaPt₂ ending in La₂Pt₂, Pt₂ at 1.4 Å, La₂Pt₂ at 2.8 Å, which ranks 0.14 J/m² behind: electron barrier 1.48 eV, hole barrier 8.01 eV, dipole +1.87 eV and work of separation 0.87 J/m², with a bare work function of 2.64 eV for LaPt₂ and La–F nearest across (its joined cell's furthest atom, of F, moved 1.38 Å; less sure, for a rearranged joined cell and the start of a reaction or of mixing)", "in the same DFT with LaPt₂ ending in Pt₂, La₂Pt₂ at 1.4 Å, Pt₂ at 2.8 Å, which ranks 0.18 J/m² behind: electron barrier 2.91 eV, hole barrier 6.58 eV, dipole +1.03 eV and work of separation 0.76 J/m², with a bare work function of 3.22 eV for LaPt₂ and Pt–F nearest across (its joined cell's furthest atom, of La, moved 0.59 Å; less sure, for a rearranged bare slab)"], "bonding": "shortest distance across 2.42 Å (La–F, the film's atom first); contacts within 1.17 times their covalent radii and 0.7 Å of both atoms' shortest: La–F 4.8 per nm² at 2.42–2.48 Å, Pt–Ca 4.8 per nm² at 3.21–3.31 Å, La–Ca 2.4 per nm² at 3.72 Å", "structure": {"cell_A": [[0.0, 5.427, 0.0], [-7.675, 0.0, 0.0], [0.0, 0.0, 46.08]], "symbols": "Ca F F Ca F F Ca F F Ca F F Ca F F Ca F F Ca F F Ca F F Ca F F Ca F F Ca F F Ca F F Ca F F Ca F F Ca F F Ca F F Ca F F Ca F F Ca F F Ca F F Pt La La Pt Pt Pt Pt La La Pt Pt Pt Pt La La Pt Pt Pt Pt La La Pt Pt Pt Pt La La Pt Pt Pt", "substrate_atoms": 60, "positions_from_the_learned_potential_A": [[-1.92, 2.71, 6.76], [-3.83, 4.0, 6.58], [-3.83, 1.43, 6.58], [-3.84, 5.43, 8.44], [-1.92, 1.35, 8.54], [-1.92, 4.08, 8.54], [-1.92, 2.71, 10.46], [-3.84, 4.07, 10.42], [-3.84, 1.35, 10.42], [-3.84, 0.0, 12.35], [-1.92, 1.36, 12.35], [-1.92, 4.07, 12.35], [-1.92, 2.71, 14.27], [-3.84, 4.07, 14.27], [-3.84, 1.36, 14.27], [-3.84, 0.0, 16.19], [-1.92, 1.36, 16.19], [-1.92, 4.07, 16.19], [-1.92, 2.71, 18.11], [-3.84, 4.07, 18.11], [-3.84, 1.36, 18.11], [-3.83, 5.42, 19.96], [-1.91, 1.37, 20.04], [-1.88, 4.07, 20.15], [-1.88, 2.7, 21.97], [-3.89, 4.04, 22.0], [-3.77, 1.37, 21.9], [-3.87, 0.06, 23.69], [-1.88, 1.24, 23.97], [-2.1, 3.96, 24.17], [-5.75, 2.71, 6.76], [-7.67, 4.0, 6.58], [-7.67, 1.43, 6.58], [-7.67, 5.43, 8.44], [-5.75, 1.35, 8.54], [-5.75, 4.08, 8.54], [-5.76, 2.71, 10.46], [-7.67, 4.07, 10.42], [-7.67, 1.35, 10.42], [0.0, 0.0, 12.35], [-5.76, 1.36, 12.35], [-5.76, 4.07, 12.35], [-5.76, 2.71, 14.27], [0.0, 4.07, 14.27], [-7.67, 1.36, 14.27], [-7.67, 0.0, 16.19], [-5.76, 1.36, 16.19], [-5.76, 4.07, 16.19], [-5.76, 2.71, 18.11], [-7.67, 4.07, 18.11], [0.0, 1.36, 18.11], [-0.01, 0.02, 19.98], [-5.76, 1.33, 20.05], [-5.8, 4.06, 20.08], [-5.78, 2.64, 21.88], [-7.61, 4.01, 22.27], [-0.06, 1.28, 21.98], [-7.55, 5.39, 24.08], [-5.78, 1.31, 23.67], [-5.53, 4.32, 24.58], [-5.53, 1.85, 39.5], [-2.67, 1.85, 38.9], [-5.1, 4.56, 38.68], [-0.16, 0.47, 38.16], [-0.16, 3.22, 38.15], [-2.37, 4.56, 37.41], [-5.87, 1.84, 36.9], [-6.8, 4.55, 35.56], [-1.22, 1.84, 35.64], [-3.92, 3.2, 35.63], [-3.93, 0.47, 35.62], [-5.85, 1.84, 34.2], [-2.01, 4.55, 34.2], [-2.95, 1.84, 32.8], [-4.91, 4.55, 32.8], [-0.1, 0.48, 32.79], [-0.09, 3.2, 32.79], [-1.97, 4.55, 31.35], [-5.85, 1.85, 31.45], [-6.85, 4.57, 30.04], [-1.32, 1.86, 29.72], [-3.95, 3.22, 30.02], [-3.94, 0.47, 30.05], [-5.87, 1.81, 28.75], [-2.15, 4.58, 28.36], [-2.2, 2.38, 26.08], [-4.88, 4.66, 27.09], [-0.14, 0.61, 27.22], [-7.56, 3.37, 27.35], [-5.18, 1.86, 26.21]], "relaxed_positions_A": [[-1.92, 2.71, 6.76], [-3.83, 4.0, 6.58], [-3.83, 1.43, 6.58], [-3.84, 5.43, 8.44], [-1.92, 1.35, 8.54], [-1.92, 4.08, 8.54], [-1.92, 2.71, 10.46], [-3.84, 4.07, 10.42], [-3.84, 1.35, 10.42], [-3.84, 0.0, 12.35], [-1.92, 1.36, 12.35], [-1.92, 4.07, 12.35], [-1.92, 2.71, 14.27], [-3.84, 4.07, 14.27], [-3.84, 1.36, 14.27], [-3.84, 0.0, 16.19], [-1.92, 1.36, 16.19], [-1.92, 4.07, 16.19], [-1.92, 2.71, 18.11], [-3.84, 4.07, 18.11], [-3.84, 1.36, 18.11], [-3.84, 5.42, 19.99], [-1.92, 1.34, 20.0], [-1.9, 4.05, 20.02], [-1.9, 2.67, 21.91], [-3.79, 4.04, 21.87], [-3.78, 1.36, 21.89], [-3.9, -0.03, 23.66], [-1.87, 1.16, 23.89], [-1.97, 3.88, 24.02], [-5.75, 2.71, 6.76], [-7.67, 4.0, 6.58], [-7.67, 1.43, 6.58], [-7.67, 5.43, 8.44], [-5.75, 1.35, 8.54], [-5.75, 4.08, 8.54], [-5.76, 2.71, 10.46], [-7.67, 4.07, 10.42], [-7.67, 1.35, 10.42], [0.0, 0.0, 12.35], [-5.76, 1.36, 12.35], [-5.76, 4.07, 12.35], [-5.76, 2.71, 14.27], [0.0, 4.07, 14.27], [-7.67, 1.36, 14.27], [-7.67, 0.0, 16.19], [-5.76, 1.36, 16.19], [-5.76, 4.07, 16.19], [-5.76, 2.71, 18.11], [-7.67, 4.07, 18.11], [0.0, 1.36, 18.11], [0.0, -0.0, 20.04], [-5.75, 1.34, 20.03], [-5.77, 4.06, 20.04], [-5.78, 2.68, 21.96], [-7.72, 4.06, 22.0], [-0.06, 1.34, 21.91], [-7.58, 5.28, 23.95], [-5.8, 1.17, 23.6], [-5.69, 4.02, 23.83], [-5.28, 1.91, 39.41], [-2.42, 1.91, 38.81], [-4.85, 4.63, 38.59], [0.09, 0.54, 38.07], [0.09, 3.28, 38.06], [-2.12, 4.62, 37.32], [-5.62, 1.9, 36.81], [-6.56, 4.62, 35.47], [-0.97, 1.9, 35.55], [-3.68, 3.26, 35.54], [-3.68, 0.54, 35.53], [-5.6, 1.9, 34.11], [-1.76, 4.61, 34.11], [-2.7, 1.9, 32.71], [-4.66, 4.62, 32.7], [0.15, 0.55, 32.7], [0.16, 3.26, 32.7], [-1.75, 4.62, 31.28], [-5.61, 1.91, 31.37], [-6.66, 4.63, 29.98], [-1.04, 1.92, 29.63], [-3.72, 3.27, 29.95], [-3.73, 0.54, 29.98], [-5.68, 1.89, 28.68], [-1.83, 4.64, 28.36], [-2.05, 2.36, 25.98], [-4.61, 4.73, 27.25], [0.14, 0.65, 27.06], [-7.34, 3.39, 27.14], [-5.01, 1.92, 26.09]], "largest_force_eV_per_A": 0.059}, "notes_on_the_results": {"warnings": ["The joined cell has rearranged, moving an atom of La in LaPt₂ by 1.4 Å, and another search could end elsewhere."]}, "run_times": ["structure search with the learned potential PET-MAD and D3 (90 atoms): 156 s on 16 vCPUs (Intel Xeon).", "r²SCAN+rVV10 potentials and edges of a bulk crystal in our DFT code (3 atoms): 9 s on 16 vCPUs (Intel Xeon).", "HSE06 band edges of a bulk crystal in our DFT code (3 atoms): 5 s on 16 vCPUs (Intel Xeon).", "r²SCAN+rVV10 relaxation of a slab in our DFT code, 3 runs (90 atoms): 905 to 1,295 s each on 16 vCPUs (AMD EPYC).", "r²SCAN+rVV10 single point of a slab in our DFT code, 6 runs (30 to 90 atoms): 26 to 194 s each on 16 vCPUs (AMD EPYC, Intel Xeon).", "r²SCAN+rVV10 relaxation of a slab in our DFT code, 3 runs (30 to 60 atoms): 38 to 68 s each on 16 vCPUs (AMD EPYC).", "r²SCAN+rVV10 relaxation of a slab in our DFT code (30 atoms): 154 s on 16 vCPUs (AMD EPYC).", "r²SCAN+rVV10 single point of a slab in our DFT code (30 atoms): 86 s on 16 vCPUs (AMD EPYC)."]}